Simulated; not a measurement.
{"formula": "La2Te4SO14", "space_group": "P-1", "property": "band gap", "method": {"name": "HSE06, without phonons or spin–orbit coupling, but for the values that name the coupling", "program": "dft", "known_error": "In our tests on crystals other than halides to which it gave 4 to 6 eV, HSE06 missed 14 measured band gaps by 0.4 eV on average, nearly always too narrow, and 28 edges of absorption by as much, either way."}, "notes": ["The change that spin–orbit coupling makes to the gap is from HSE06 made self-consistent with it.", "Coordinates of k are in the reciprocal axes of the conventional cell."], "structure": {"cell": {"a": 7.059, "b": 9.604, "c": 10.232, "alpha": 89.78, "beta": 72.3, "gamma": 86.13}, "sites": [["La", "2i", 0.1376, 0.205, 0.4166], ["La", "2i", 0.2804, 0.9616, 0.7168], ["Te", "2i", 0.1324, 0.2468, 0.0397], ["Te", "2i", 0.2465, 0.8869, 0.2171], ["Te", "2i", 0.4273, 0.6443, 0.8706], ["Te", "2i", 0.4481, 0.6944, 0.4503], ["S", "2i", 0.0286, 0.4554, 0.7271], ["O", "2i", 0.0079, 0.9147, 0.3625], ["O", "2i", 0.0811, 0.6408, 0.1698], ["O", "2i", 0.0806, 0.1219, 0.1872], ["O", "2i", 0.0828, 0.3949, 0.5861], ["O", "2i", 0.1017, 0.4139, 0.2686], ["O", "2i", 0.2005, 0.1139, 0.9017], ["O", "2i", 0.2138, 0.7844, 0.5624], ["O", "2i", 0.2156, 0.7806, 0.9088], ["O", "2i", 0.2143, 0.4891, 0.7552], ["O", "2i", 0.3804, 0.726, 0.2835], ["O", "2i", 0.378, 0.0117, 0.2928], ["O", "2i", 0.3973, 0.1553, 0.5499], ["O", "2i", 0.4211, 0.2467, 0.0445], ["O", "2i", 0.4705, 0.2961, 0.3097]], "relaxed_in": "r²SCAN", "starting_structure": "a guess, made by putting other elements into another crystal's structure, and relaxing or resizing it with learned potentials"}, "values": {"band_gap_eV": 4.76, "gap_type": "indirect", "valence_top_at": "zone-boundary point k = (0.5, 0, 0.5)", "conduction_bottom_at": "Γ", "least_direct_gap_eV": 4.83, "least_direct_gap_at": "zone-boundary point k = (0.5, 0.5, 0.5)", "band_gap_with_spin_orbit_eV": 4.7, "least_direct_gap_with_spin_orbit_eV": 4.76}, "ground_state": {"method": "r²SCAN", "program": "dft", "energy_above_hull_meV_per_atom": 0, "band_gap_eV": 3.89, "band_gap_with_spin_orbit_eV": 3.83, "magnetic_order": "none"}, "run_times": {"this_property": ["HSE06 single point with band energies, 2 runs (42 atoms): 24 s (8 k-points, bands at 1 k-point) and 50 s (12 k-points, bands at 8 k-points) on 32 vCPUs (AMD EPYC).", "HSE06+SOC single point with band energies (42 atoms, 8 k-points, bands at 1 k-point): 2.7 min on 32 vCPUs (AMD EPYC).", "Together these used 2.1 vCPU-hours."]}}